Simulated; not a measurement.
{"title": "Cl dissolved in ordered Ti₂CN, between its sites and at its vacancies", "series": ["Cl in conducting nitrides, at vacancies", "Cl in conducting nitrides, between the sites", "Light impurities in ordered Ti₂CN, at C vacancies", "Light impurities in ordered Ti₂CN, at N vacancies", "Light impurities in ordered Ti₂CN, at Ti vacancies", "Light impurities in ordered Ti₂CN, between the sites"], "method": "Plane-wave PAW DFT in VASP 6.6.1, in a neutral periodic cell of the ideal crystal, of fixed size, with no spin–orbit coupling. The supercells have no spin, though PBEsol tested the guest's main structures for a moment. The learned potentials PET-OMat-S 1.0 and PET-MAD-S 1.6 proposed structures and shaped the optimiser's steps, and give none of the values. r²SCAN relaxed them with quicker settings: a coarse 2×2×2 k-mesh, a smearing of 0.2 eV, a cutoff of 400 eV, and softer PAW datasets, some with fewer semicore shells. Those also gave the guest's force constants, by central differences with the host held still. Its final energies are single points at 500 eV, with the recommended or harder datasets, on a 5×5×5 mesh in the coarse mesh's density (Harris's energy), extrapolated from a smearing of 0.1 eV to none. For those each structure was given any symmetry that it had within 0.1 Å, and stretched to those datasets' lattice, which was relaxed at 800 eV. r²SCAN+rVV10, PBEsol and RPBE gave single points at those structures on the coarse mesh, stretched to each one's own lattice (for r²SCAN+rVV10 only to first order, by the pressure), and take r²SCAN's correction for the mesh and its force constants. Each relaxed its own gases and elements.", "search": "Each potential relaxed the guest from starts all over the crystal and within 2.8 Å of each vacancy, and shook the lowest forms. Forms with a neighbour of another element in the vacancy, and the guest at that neighbour's site, were also sought. r²SCAN screened the unlike low ones by single points, and relaxed the likeliest. A lower form can be missed, and the guest meets no other defect or guest. Twenty random cases were searched again, harder and from another seed but with the same potentials. They gave no lower interstitial, and one trap that was 0.04 eV lower. ", "definitions": "A solution energy is that of putting one guest atom in the crystal, in the lowest form found, and is positive where that costs energy. It's static unless it has the zero-point energies, of the guest and the gas alone. At a vacancy the guest may take the empty site or lie beside it, and the removed atom joins its own pure element (diamond; N₂ gas; hexagonal close-packed Ti), so those energies are lower in a crystal that is poor in that element, and the sites are not for one equilibrium. A binding energy is that gained when an interstitial guest meets a vacancy that is already there. A solubility is the guests per host atom in equilibrium with 1 bar of each named gas, for an ideal gas and guests that don't meet. Above about −2 it only says how far the guest's activity must fall for the solution to be dilute, and any compound that the guest forms with the host would cap it. Values at a temperature count the guest's own harmonic vibrations and its equivalent places, but not the host's vibrations, expansion, melting or changes of phase, which can be worth a decade or two. A relaxation volume is the defect's swelling of the crystal at a fixed shape: the rise in the cell's pressure times its volume, over the bulk modulus for an even scaling of the perfect crystal. A free crystal's can differ much where the crystal is anisotropic or its atoms shift under pressure, and a small one even in sign. The strain energy is roughly what the even swelling would release, and hasn't been taken off.", "known_errors": "We found no sound measurement for this sort of guest and host, so these values are unchecked. In tests, a still finer mesh moved solution and binding energies by up to 0.07 eV (6%) in eight cases, harder datasets at 600 eV by up to 0.04 eV (1%) in six, and a self-consistent density moved five solution energies by up to 0.03 eV (1%). Seventeen metals' vacancies were within 3% of a second program's. The fine mesh's own correction can be 0.6 eV (20 to 60%), so the other methods, which borrow it, aren't wholly independent. The cell's size wasn't tested. Relaxation volumes come from the coarse mesh, and were up to 12% off for five interstitials, and probably about 20% for copper's vacancy, though one doubtful test gave 50%.", "doubts": ["Some of these results are doubtful; see the notes after them."], "host": {"name": "ordered Ti₂CN", "structure": "rock salt with C and N in the γ-LiFeO₂ order, as a model of the random alloy", "space_group": "I4_1/amd (141)", "r²SCAN lattice constants, Å": [4.277, 4.277, 8.592], "r²SCAN bulk modulus, under a uniform stretch with no relaxation, GPa": 282, "supercell": "128 sites, about 12 Å or more from their images", "formation energy, eV per atom": {"r²SCAN": -1.53, "r²SCAN+rVV10": -1.58, "PBEsol": -1.46, "RPBE": -1.23}, "r²SCAN mean Bader charges, e": {"Ti": 1.8, "C": -1.86, "N": -1.74}}, "forms": {"as an interstitial": {"solution energy, eV": {"from Cl₂ gas": {"static": {"r²SCAN": 6.64, "r²SCAN+rVV10": 6.53, "PBEsol": 5.99, "RPBE": 6.42}, "with zero-point energies": {"r²SCAN": 6.68, "r²SCAN+rVV10": 6.58, "PBEsol": 6.04, "RPBE": 6.46}}, "from HCl, leaving H₂": {"static": {"r²SCAN": 7.61, "r²SCAN+rVV10": 7.5, "PBEsol": 6.93, "RPBE": 7.33}, "with zero-point energies": {"r²SCAN": 7.63, "r²SCAN+rVV10": 7.52, "PBEsol": 6.95, "RPBE": 7.34}}}, "agreement": "r²SCAN, r²SCAN+rVV10, PBEsol and RPBE put the static solution energy from Cl₂ gas from 5.99 to 6.64 eV, a spread of 10% of r²SCAN's value.", "log₁₀ of the solubility in this form": {"under Cl₂": {"100 °C": {"r²SCAN": -94.7, "r²SCAN+rVV10": -93.4, "PBEsol": -86.1, "RPBE": -91.8}, "400 °C": {"r²SCAN": -54.5, "r²SCAN+rVV10": -53.8, "PBEsol": -49.8, "RPBE": -53.0}, "800 °C": {"r²SCAN": -35.8, "r²SCAN+rVV10": -35.3, "PBEsol": -32.9, "RPBE": -34.8}}, "under HCl and H₂": {"100 °C": {"r²SCAN": -108.0, "r²SCAN+rVV10": -106.6, "PBEsol": -98.9, "RPBE": -104.3}, "400 °C": {"r²SCAN": -62.1, "r²SCAN+rVV10": -61.3, "PBEsol": -57.1, "RPBE": -60.0}, "800 °C": {"r²SCAN": -40.7, "r²SCAN+rVV10": -40.2, "PBEsol": -37.6, "RPBE": -39.4}}}, "r²SCAN's lowest form": {"form": "The guest is on a site of C, 0.05 Å from its centre. An atom of C (3.7 Å from the guest) lies off the sites, or shares one.", "guest's nearest atoms' distances, Å": {"Ti": [2.36, 2.36, 2.37, 2.37, 2.42, 2.42], "N": [2.97, 2.99, 2.99, 3.02, 3.03, 3.03, 3.04, 3.04], "C": [3.02]}, "guest's Bader charge, e": -0.86, "guest's Bader volume, Å³": 15.4, "quanta of the guest's vibrations, meV": [39, 44, 46], "relaxation volume, Å³": 19.3, "strain energy of the fixed cell, eV": 0.26, "atoms around the guest (x y z from it, Å)": "Ti -0.01 2.36 -0.04; Ti -0.01 -2.36 -0.01; Ti -2.36 -0.02 -0.08; Ti 2.37 -0.06 -0.11; Ti -0.01 -0.02 -2.42; Ti 0.04 -0.03 2.42; N 2.22 -0.11 1.97; N -2.11 -0.01 2.11; N -2.12 2.11 -0.02; C 0.00 -2.16 2.11; N 2.14 2.13 -0.13; N -2.14 -2.14 -0.04; N -0.01 2.11 -2.18; N 2.13 -2.16 -0.06; N -0.02 -2.13 -2.18; C 0.11 2.14 2.20; C 2.12 -0.02 -2.21; C -2.16 -0.01 -2.19"}, "other low forms": [{"static energy over that form, eV": {"r²SCAN": 0.1, "r²SCAN+rVV10": 0.12, "PBEsol": 0.57, "RPBE": 0.21}, "in r²SCAN": {"form": "The guest is on a site of N, 0.03 Å from its centre. Site with no atom of its own within 0.7 Å: C (3.0 Å from the guest). An atom of N (3.0 Å from the guest) stands on a site of C. An atom of C (2.6 Å from the guest) lies off the sites, or shares one. An atom of C (3.5 Å from the guest) lies off the sites, or shares one.", "guest's nearest atoms' distances, Å": {"Ti": [2.37, 2.38, 2.38, 2.38, 2.44, 2.47], "C": [2.61, 3.02, 3.04, 3.04, 3.04, 3.05, 3.05], "N": [3.01, 3.03, 3.03, 3.04]}, "guest's Bader charge, e": -0.84, "guest's Bader volume, Å³": 15.2, "quanta of the guest's vibrations, meV": [40, 42, 44], "relaxation volume, Å³": 22.2, "strain energy of the fixed cell, eV": 0.34, "atoms around the guest (x y z from it, Å)": "Ti 0.03 -2.37 -0.06; Ti 2.38 0.02 0.04; Ti 0.04 0.01 -2.38; Ti 0.03 2.38 -0.05; Ti 0.04 0.01 2.44; Ti -2.44 0.04 -0.33; C -2.15 0.00 1.49; N 0.00 -2.11 2.15; C 2.15 -2.13 0.01; N -2.11 -2.17 -0.08; N 0.01 2.12 2.16; C 0.02 -2.14 -2.16; C -2.13 2.17 -0.07; N 2.16 0.01 -2.14; C 2.16 2.15 0.01; C 2.15 0.01 2.17; C 0.03 2.16 -2.16; N -2.10 0.00 -2.29; C -2.10 0.02 2.76"}}]}, "at the C vacancy": {"lone vacancy's formation energy, eV": {"r²SCAN": 1.26, "r²SCAN+rVV10": 1.33, "PBEsol": 0.86, "RPBE": 0.8}, "solution energy, with the making of the vacancy, eV": {"from Cl₂ gas": {"static": {"r²SCAN": 1.77, "r²SCAN+rVV10": 1.63, "PBEsol": 1.45, "RPBE": 1.96}, "with zero-point energies": {"r²SCAN": 1.82, "r²SCAN+rVV10": 1.68, "PBEsol": 1.5, "RPBE": 2.01}}, "from HCl, leaving H₂": {"static": {"r²SCAN": 2.75, "r²SCAN+rVV10": 2.6, "PBEsol": 2.38, "RPBE": 2.87}, "with zero-point energies": {"r²SCAN": 2.77, "r²SCAN+rVV10": 2.62, "PBEsol": 2.4, "RPBE": 2.89}}}, "binding energy, eV": {"static": {"r²SCAN": 6.12, "r²SCAN+rVV10": 6.23, "PBEsol": 5.41, "RPBE": 5.25}, "with zero-point energies": {"r²SCAN": 6.12, "r²SCAN+rVV10": 6.23, "PBEsol": 5.41, "RPBE": 5.25}}, "agreement": "r²SCAN, r²SCAN+rVV10, PBEsol and RPBE put the static binding energy from 5.25 to 6.23 eV, a spread of 16% of r²SCAN's value.", "log₁₀ of the vacancies per host atom that would trap half of the guests": {"100 °C": {"r²SCAN": -82.3, "r²SCAN+rVV10": -83.9, "PBEsol": -72.7, "RPBE": -70.6}, "400 °C": {"r²SCAN": -45.4, "r²SCAN+rVV10": -46.3, "PBEsol": -40.2, "RPBE": -39.0}, "800 °C": {"r²SCAN": -28.3, "r²SCAN+rVV10": -28.9, "PBEsol": -25.1, "RPBE": -24.3}}, "the lone vacancy, in r²SCAN": "Its lowest form found isn't the plain one. Site with no atom of its own within 0.7 Å: N (3.0 Å from the emptied site). An atom of N (0.0 Å from the emptied site) stands on a site of C.", "in r²SCAN": {"form": "The guest is on a site of N, 0.02 Å from its centre. An atom of N (3.0 Å from the guest) stands on a site of C.", "guest's nearest atoms' distances, Å": {"Ti": [2.37, 2.37, 2.38, 2.38, 2.39, 2.39], "N": [3.0, 3.02, 3.02, 3.04, 3.04], "C": [3.02, 3.02, 3.03, 3.03, 3.04, 3.05, 3.05]}, "guest's Bader charge, e": -0.86, "guest's Bader volume, Å³": 15.2, "quanta of the guest's vibrations, meV": [42, 43, 44], "relaxation volume, Å³": 11.0, "strain energy of the fixed cell, eV": 0.08, "atoms around the guest (x y z from it, Å)": "Ti -0.01 -0.01 2.37; Ti -0.01 -0.01 -2.37; Ti 2.38 -0.03 0.04; Ti -0.03 2.38 -0.04; Ti -2.39 -0.02 0.03; Ti -0.02 -2.39 -0.03; N 2.12 2.12 0.00; N 0.00 2.12 2.14; N 2.12 0.00 -2.14; C 2.13 -2.14 0.00; C -2.14 2.13 0.00; C 2.14 -0.01 2.15; C -0.01 2.14 -2.15; N -0.01 -2.15 2.15; N -2.15 -0.01 -2.15; C -2.15 -2.15 0.00; C -2.16 -0.01 2.15; C -0.01 -2.16 -2.15"}}, "at the N vacancy": {"lone vacancy's formation energy, eV": {"r²SCAN": 2.98, "r²SCAN+rVV10": 3.19, "PBEsol": 2.81, "RPBE": 2.01}, "solution energy, with the making of the vacancy, eV": {"from Cl₂ gas": {"static": {"r²SCAN": 3.44, "r²SCAN+rVV10": 3.43, "PBEsol": 3.33, "RPBE": 3.13}, "with zero-point energies": {"r²SCAN": 3.48, "r²SCAN+rVV10": 3.48, "PBEsol": 3.38, "RPBE": 3.18}}, "from HCl, leaving H₂": {"static": {"r²SCAN": 4.41, "r²SCAN+rVV10": 4.4, "PBEsol": 4.27, "RPBE": 4.04}, "with zero-point energies": {"r²SCAN": 4.43, "r²SCAN+rVV10": 4.42, "PBEsol": 4.29, "RPBE": 4.06}}}, "binding energy, eV": {"static": {"r²SCAN": 6.18, "r²SCAN+rVV10": 6.29, "PBEsol": 5.47, "RPBE": 5.3}, "with zero-point energies": {"r²SCAN": 6.18, "r²SCAN+rVV10": 6.29, "PBEsol": 5.47, "RPBE": 5.3}}, "agreement": "r²SCAN, r²SCAN+rVV10, PBEsol and RPBE put the static binding energy from 5.30 to 6.29 eV, a spread of 16% of r²SCAN's value.", "log₁₀ of the vacancies per host atom that would trap half of the guests": {"100 °C": {"r²SCAN": -83.1, "r²SCAN+rVV10": -84.7, "PBEsol": -73.6, "RPBE": -71.3}, "400 °C": {"r²SCAN": -45.8, "r²SCAN+rVV10": -46.7, "PBEsol": -40.6, "RPBE": -39.4}, "800 °C": {"r²SCAN": -28.5, "r²SCAN+rVV10": -29.1, "PBEsol": -25.4, "RPBE": -24.5}}, "in r²SCAN": {"form": "The guest is on a site of N, 0.0 Å from its centre.", "guest's nearest atoms' distances, Å": {"Ti": [2.37, 2.37, 2.38, 2.38, 2.38, 2.38], "C": [3.02, 3.02, 3.02, 3.02, 3.04, 3.04, 3.04, 3.04], "N": [3.03, 3.03, 3.03, 3.03]}, "guest's Bader charge, e": -0.86, "guest's Bader volume, Å³": 15.2, "quanta of the guest's vibrations, meV": [43, 43, 45], "relaxation volume, Å³": 12.1, "strain energy of the fixed cell, eV": 0.1, "atoms around the guest (x y z from it, Å)": "Ti 0.00 0.00 2.37; Ti 0.00 0.00 -2.37; Ti 2.38 0.00 0.03; Ti -2.38 0.00 0.03; Ti 0.00 -2.38 -0.03; Ti 0.00 2.38 -0.03; C 2.14 2.14 0.00; C -2.14 -2.14 0.00; C 2.14 -2.14 0.00; C -2.14 2.14 0.00; N 0.00 2.13 2.15; N 0.00 -2.13 2.15; N 2.13 0.00 -2.15; N -2.13 0.00 -2.15; C -2.15 0.00 2.15; C 2.15 0.00 2.15; C 0.00 -2.15 -2.15; C 0.00 2.15 -2.15"}}, "at the Ti vacancy": {"lone vacancy's formation energy, eV": {"r²SCAN": 5.58, "r²SCAN+rVV10": 5.76, "PBEsol": 6.02, "RPBE": 5.2}, "solution energy, with the making of the vacancy, eV": {"from Cl₂ gas": {"static": {"r²SCAN": 6.59, "r²SCAN+rVV10": 6.56, "PBEsol": 6.23, "RPBE": 6.25}, "with zero-point energies": {"r²SCAN": 6.64, "r²SCAN+rVV10": 6.61, "PBEsol": 6.28, "RPBE": 6.3}}, "from HCl, leaving H₂": {"static": {"r²SCAN": 7.57, "r²SCAN+rVV10": 7.53, "PBEsol": 7.17, "RPBE": 7.16}, "with zero-point energies": {"r²SCAN": 7.58, "r²SCAN+rVV10": 7.54, "PBEsol": 7.18, "RPBE": 7.18}}}, "binding energy, eV": {"static": {"r²SCAN": 5.62, "r²SCAN+rVV10": 5.74, "PBEsol": 5.77, "RPBE": 5.36}, "with zero-point energies": {"r²SCAN": 5.63, "r²SCAN+rVV10": 5.74, "PBEsol": 5.78, "RPBE": 5.37}}, "agreement": "r²SCAN, r²SCAN+rVV10, PBEsol and RPBE put the static binding energy from 5.36 to 5.77 eV, a spread of 7% of r²SCAN's value.", "log₁₀ of the vacancies per host atom that would trap half of the guests": {"100 °C": {"r²SCAN": -76.1, "r²SCAN+rVV10": -77.6, "PBEsol": -78.1, "RPBE": -72.5}, "400 °C": {"r²SCAN": -42.2, "r²SCAN+rVV10": -43.0, "PBEsol": -43.4, "RPBE": -40.3}, "800 °C": {"r²SCAN": -26.4, "r²SCAN+rVV10": -26.9, "PBEsol": -27.2, "RPBE": -25.3}}, "in r²SCAN": {"form": "The guest is on a site of C, 0.27 Å from its centre. Site with no atom of its own within 0.7 Å: Ti (1.9 Å from the guest). An atom of C (2.8 Å from the guest) lies off the sites, or shares one.", "guest's nearest atoms' distances, Å": {"Ti": [2.37, 2.37, 2.38, 2.38, 2.53], "C": [2.76, 2.77, 3.05, 3.05], "N": [2.92, 2.95, 2.95, 3.03, 3.03]}, "guest's Bader charge, e": -0.79, "guest's Bader volume, Å³": 16.3, "quanta of the guest's vibrations, meV": [29, 45, 46], "relaxation volume, Å³": 9.5, "strain energy of the fixed cell, eV": 0.06, "atoms around the guest (x y z from it, Å)": "Ti 2.36 0.22 -0.04; Ti -2.36 0.22 -0.04; Ti 0.00 0.32 2.36; Ti 0.00 0.22 -2.37; Ti 0.00 2.53 0.03; C 0.00 -1.92 1.98; C 0.00 -2.64 0.84; N 0.00 -1.84 -2.26; N -2.31 -1.83 -0.02; N 2.31 -1.83 -0.02; N -2.13 0.26 2.14; N 2.13 0.26 2.14; C 2.15 0.27 -2.15; C -2.15 0.27 -2.15; N 0.00 2.38 -2.13; N 2.13 2.39 -0.01; N -2.13 2.39 -0.01; C 0.00 2.40 2.14"}}}, "notes_on_the_results": {"doubts": ["In the lowest interstitial at least one of the host's atoms has left its own site, which may take a high barrier. The values assume that such an atom stays near, though it may go off altogether and leave the guest with a vacancy. By the quicker settings, the guest in the undisturbed crystal lies about 4.2 eV higher, and would have a higher solution energy, a stronger binding to vacancies and perhaps a lower barrier, by up to that much.", "The fixed cell holds 0.26 eV of strain with the lowest interstitial, and in a larger one its energy would probably be lower by half of that or more."]}, "run_times": ["a perfect crystal, relaxed in r²SCAN in VASP, 4 runs (2 to 8 atoms): 68 to 3,578 s each on 32 vCPUs (AMD EPYC, Intel Xeon).", "a perfect crystal, relaxed in PBEsol in VASP, 3 runs (2 to 8 atoms): 49 to 1,814 s each on 32 vCPUs (AMD EPYC, Intel Xeon).", "a perfect crystal, relaxed in RPBE in VASP, 3 runs (2 to 8 atoms): 35 to 1,243 s each on 32 vCPUs (AMD EPYC, Intel Xeon).", "a perfect crystal, relaxed in r²SCAN+rVV10 in VASP, 3 runs (2 to 8 atoms): 68 to 1,840 s each on 32 vCPUs (AMD EPYC).", "a reference gas, relaxed in r²SCAN in VASP, with its vibrations, 4 runs (2 atoms): 197 to 351 s each on 16 vCPUs (AMD EPYC).", "a reference gas, relaxed in PBEsol in VASP, with its vibrations, 4 runs (2 atoms): 118 to 195 s each on 16 vCPUs (AMD EPYC).", "a reference gas, relaxed in RPBE in VASP, with its vibrations, 4 runs (2 atoms): 90 to 185 s each on 16 vCPUs (AMD EPYC).", "a reference gas, relaxed in r²SCAN+rVV10 in VASP, with its vibrations, 4 runs (2 atoms): 550 to 1,448 s each on 16 vCPUs (AMD EPYC).", "single points in r²SCAN and r²SCAN+rVV10 in VASP, with Bader charges by critic2, and r²SCAN's levels on the fine mesh, 10 runs (127 to 129 atoms): 4,101 to 10,876 s each on 32 vCPUs (AMD EPYC, Intel Xeon).", "a PBEsol single point in VASP, on the coarse mesh, 10 runs (127 to 129 atoms): 633 to 1,312 s each on 16 vCPUs (AMD EPYC, Intel Xeon).", "a RPBE single point in VASP, on the coarse mesh, 10 runs (127 to 129 atoms): 760 to 1,516 s each on 16 vCPUs (AMD EPYC, Intel Xeon).", "a search for forms and paths with the learned potential PET-OMat-S 1.0, which only proposes structures (129 atoms): 3,281 s on 8 vCPUs (Intel Xeon).", "a search for forms and paths with the learned potential PET-MAD-S 1.6, which only proposes structures (129 atoms): 6,558 s on 8 vCPUs (Intel Xeon).", "the choice of the next runs, with any further paths from the learned potential PET-OMat-S 1.0, 10 runs: 3 to 7 s each on 4 vCPUs (AMD EPYC, Intel Xeon).", "a r²SCAN single point in VASP, to screen a proposed structure, 107 runs (127 to 129 atoms): 516 to 1,671 s each on 16 vCPUs (AMD EPYC, Intel Xeon).", "a r²SCAN relaxation in VASP, with the guest's force constants, 10 runs (128 to 129 atoms): 1,684 to 4,612 s each on 32 vCPUs (AMD EPYC, Intel Xeon).", "a r²SCAN search for a saddle in VASP, with the guest's force constants and a descent to its ends (129 atoms): 8,114 s on 32 vCPUs (Intel Xeon).", "PBEsol single points in VASP, with and without spin, 5 runs (128 to 129 atoms): 1,795 to 3,015 s each on 16 vCPUs (AMD EPYC, Intel Xeon).", "a search for single sites' forms with the learned potential PET-MAD-S 1.6, which only proposes structures, 3 runs (127 atoms): 304 to 347 s each on 4 vCPUs (Intel Xeon).", "a search for single sites' forms with the learned potential PET-OMat-S 1.0, which only proposes structures, 6 runs (127 atoms): 44 to 289 s each on 4 vCPUs (Intel Xeon).", "a r²SCAN relaxation in VASP, 7 runs (127 atoms): 864 to 1,658 s each on 32 vCPUs (AMD EPYC, Intel Xeon).", "a search for the guest's forms at a vacancy with the learned potential PET-OMat-S 1.0, which only proposes structures, 6 runs (128 atoms): 133 to 253 s each on 8 vCPUs (Intel Xeon).", "a search for the guest's forms at a vacancy with the learned potential PET-MAD-S 1.6, which only proposes structures, 3 runs (128 atoms): 124 to 204 s each on 8 vCPUs (Intel Xeon)."]}